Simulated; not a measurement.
{"material": "amorphous Si₆₇Sr₂₄Al₉ oxide", "family": "silicate, aluminate and oxynitride glasses", "design": {"Al": 9, "Mg": 0, "Sr": 24, "La": 0, "Y": 0, "Sc": 0, "Ta": 0, "Ti": 0, "nitrogen": 0}, "nominal_atomic_percent": {"Si": 24.68, "Sr": 8.84, "Al": 3.31, "O": 63.17}, "method": "One small cell of this glass, which a learned potential quenched from the melt. r²SCAN in the DFT code relaxed the atoms without spin, in a cell whose volume the potential had set, and HSE06 was run on the result. A gap lies between a cell's highest filled and lowest empty levels at Γ, so tail and defect states count. The formation energy is from the elements' crystals and O₂ and N₂ molecules, with no correction. The quench is many orders of magnitude faster than any real melt's, and the glass has no hydrogen or pores, so a deposited film may be denser or lighter. This composition may crystallise or unmix when it is really melted.", "check_against_measurements": "None of these values has been checked against measurements.", "atoms_in_the_cell": {"Al": 2, "O": 50, "Si": 20, "Sr": 7}, "shows_crystalline_order": false, "formation_energy_ev_per_atom": -3.028, "r2scan_gap_ev": 4.436, "hse06_gap_ev": 5.494, "relaxation": {"converged": true, "steps": 6, "energy_change_ev": -0.106, "largest_force_left_ev_per_angstrom": 0.053}, "structure_from_the_learned_potential": {"cubic_cell_side_angstrom": 10.569, "positions_angstrom": {"Al": [[4.427, 10.51, 2.766], [7.603, 3.658, 5.748]], "O": [[9.953, 8.645, 10.127], [5.154, 1.418, 3.199], [7.554, 6.46, 3.303], [9.265, 3.097, 5.195], [4.584, 8.68, 10.176], [3.404, 0.368, 8.507], [5.845, 4.594, 7.273], [0.937, 1.86, 1.37], [5.099, 6.624, 8.688], [8.07, 5.385, 5.821], [7.521, 2.572, 2.371], [6.053, 6.736, 0.732], [2.34, 10.481, 6.167], [0.454, 6.715, 8.574], [5.542, 9.514, 1.872], [0.581, 0.67, 9.607], [1.585, 0.911, 3.763], [4.966, 0.72, 10.497], [0.798, 9.173, 4.539], [3.065, 0.375, 1.722], [3.02, 2.917, 2.711], [6.493, 9.104, 4.918], [8.414, 9.844, 3.072], [1.617, 6.971, 6.148], [1.932, 5.155, 1.929], [0.807, 3.469, 3.71], [9.03, 10.175, 5.54], [9.269, 6.086, 10.512], [3.086, 7.591, 2.215], [7.123, 9.742, 10.326], [5.032, 2.511, 8.609], [5.422, 7.036, 6.137], [10.535, 8.785, 7.034], [0.261, 3.345, 9.788], [9.908, 5.439, 4.03], [3.539, 9.646, 4.025], [2.367, 8.617, 8.069], [1.168, 7.145, 0.476], [7.516, 2.789, 7.305], [2.761, 5.107, 4.43], [7.299, 1.096, 4.563], [0.849, 4.517, 6.132], [9.207, 7.652, 5.039], [4.654, 9.371, 6.82], [3.43, 5.386, 6.951], [7.13, 3.966, 9.594], [3.532, 6.203, 0.045], [7.236, 8.783, 7.426], [2.741, 2.255, 10.073], [6.349, 3.455, 4.562]], "Si": [[10.421, 4.142, 4.85], [3.236, 9.851, 7.352], [2.197, 1.554, 2.36], [10.061, 8.922, 5.468], [1.117, 7.732, 7.487], [2.195, 5.467, 5.926], [6.502, 2.179, 3.57], [4.049, 1.538, 9.438], [6.035, 8.581, 6.462], [10.411, 7.119, 10.103], [8.563, 6.253, 4.533], [7.732, 10.113, 4.489], [6.369, 3.412, 8.311], [4.952, 5.919, 7.265], [1.061, 2.062, 10.223], [5.621, 9.826, 0.245], [2.462, 6.519, 1.244], [4.892, 7.037, 10.243], [2.117, 10.145, 4.587], [2.177, 4.207, 3.181]], "Sr": [[1.959, 9.524, 10.546], [9.398, 4.518, 8.505], [8.105, 8.241, 1.337], [8.809, 10.17, 8.601], [9.596, 1.514, 3.096], [5.118, 7.366, 3.431], [7.535, 4.753, 1.241]]}}, "structure_relaxed_by_dft": {"cubic_cell_side_angstrom": 10.569, "positions_angstrom": {"Al": [[4.426, 10.537, 2.77], [7.589, 3.676, 5.763]], "O": [[9.978, 8.64, 10.149], [5.146, 1.434, 3.24], [7.553, 6.469, 3.313], [9.257, 3.111, 5.205], [4.59, 8.67, 10.193], [3.406, 0.373, 8.49], [5.841, 4.597, 7.256], [0.928, 1.856, 1.35], [5.123, 6.636, 8.687], [8.076, 5.398, 5.846], [7.504, 2.578, 2.392], [6.044, 6.736, 0.755], [2.323, 10.482, 6.155], [0.491, 6.73, 8.582], [5.53, 9.523, 1.88], [0.579, 0.667, 9.602], [1.569, 0.908, 3.742], [4.967, 0.705, 10.488], [0.773, 9.19, 4.521], [3.063, 0.389, 1.719], [3.004, 2.919, 2.714], [6.513, 9.104, 4.942], [8.42, 9.824, 3.092], [1.611, 6.962, 6.136], [1.933, 5.116, 1.89], [0.781, 3.486, 3.703], [9.02, 10.169, 5.58], [9.291, 6.084, 10.514], [3.116, 7.509, 2.239], [7.136, 9.732, 10.355], [5.046, 2.508, 8.612], [5.431, 7.029, 6.136], [10.55, 8.771, 7.026], [0.261, 3.347, 9.76], [9.897, 5.454, 4.042], [3.513, 9.652, 4.005], [2.381, 8.625, 8.053], [1.187, 7.15, 0.499], [7.522, 2.82, 7.322], [2.735, 5.112, 4.411], [7.319, 1.101, 4.572], [0.852, 4.511, 6.125], [9.195, 7.665, 5.038], [4.66, 9.376, 6.805], [3.43, 5.388, 6.94], [7.11, 4.001, 9.583], [3.532, 6.183, 0.02], [7.215, 8.737, 7.48], [2.75, 2.241, 10.066], [6.348, 3.467, 4.574]], "Si": [[10.41, 4.153, 4.852], [3.245, 9.863, 7.33], [2.183, 1.564, 2.343], [10.053, 8.924, 5.474], [1.138, 7.732, 7.48], [2.193, 5.457, 5.917], [6.502, 2.185, 3.601], [4.059, 1.532, 9.432], [6.045, 8.573, 6.475], [10.438, 7.112, 10.114], [8.551, 6.26, 4.551], [7.743, 10.115, 4.504], [6.361, 3.432, 8.309], [4.95, 5.926, 7.267], [1.066, 2.071, 10.19], [5.63, 9.818, 0.251], [2.485, 6.49, 1.231], [4.889, 7.027, 10.248], [2.1, 10.153, 4.576], [2.15, 4.205, 3.169]], "Sr": [[1.971, 9.526, 10.535], [9.369, 4.538, 8.494], [8.127, 8.208, 1.34], [8.815, 10.146, 8.618], [9.554, 1.509, 3.07], [5.164, 7.381, 3.379], [7.512, 4.735, 1.222]]}}, "run_times": ["a learned potential's quench at 7 K/ps in LAMMPS, 4 melts to a run, 4 runs (399 to 402 atoms): 4,581 to 4,897 s each on 4 vCPUs (AMD EPYC).", "a learned potential's quench of 6 small cells in LAMMPS (79 atoms): 172 s on 4 vCPUs (AMD EPYC).", "r²SCAN relaxation, 6 runs (79 to 81 atoms): 30 to 119 s each on 16 vCPUs (Intel Xeon).", "r²SCAN single point, 6 runs (79 to 81 atoms): 6 to 16 s each on 16 vCPUs (AMD EPYC, Intel Xeon).", "HSE06 single point, 6 runs (79 to 81 atoms): 17 to 45 s each on 16 vCPUs (AMD EPYC, Intel Xeon)."]}